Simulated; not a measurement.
{"title": "Ni dissolved in NbB₂", "series": ["Guests in NbB₂, between the sites", "Guests in NbB₂, on the B site", "Guests in NbB₂, on the Nb site", "Ni in conducting borides, oxides and phosphides, between the sites", "Ni in conducting borides, oxides and phosphides, on a metal's site", "Ni in conducting borides, oxides and phosphides, on a non-metal's site"], "method": "Plane-wave PAW DFT in our DFT code, in a neutral periodic cell of the ideal crystal, of fixed size, at 0 K, with no zero-point energy or spin–orbit coupling. The learned potentials PET-MAD-S 1.6 and PET-OMat-S 1.0 proposed starting structures, and give none of the values. r²SCAN relaxed them with quicker settings: a 2×2×2 k-mesh, a smearing of 0.2 eV, coarser grids, larger cores for a host's late metals, and plane waves that fade out around 390 eV. r²SCAN's energies are single points at those structures, on a 6×6×5 mesh (interpolated from a coarser one) with that cutoff at 510 eV and a search for lower electronic and magnetic states, and are extrapolated from a smearing of 0.1 eV to none. PBEsol, RPBE and optB86b-vdW gave single points on the coarse mesh, with spin only where r²SCAN has moments and with those structures stretched to each one's own lattice, and take r²SCAN's correction for the mesh.", "definitions": "A solution energy is that of putting one guest atom in the crystal, and is positive where that costs energy. The guest comes from face-centred cubic Ni, whose atoms' moments, in μB, are 0.7 in r²SCAN, 0.6 in PBEsol, 0.7 in RPBE and 0.6 in optB86b-vdW. A removed host atom joins its own pure element (body-centred cubic Nb; α-rhombohedral B), so energies for different sites aren't for one equilibrium. A relaxation volume is by how much the defect would swell the crystal at a fixed shape (which the bulk modulus also assumes), from the cell's pressure. The strain energy is roughly what that swelling would take off the solution energy, and hasn't been taken off.", "known_errors": "These solution energies haven't been checked against measurements. In tests, a final mesh 1.6 times as dense moved 9 solution energies by 0.03 eV on average (0.9% of their size, and 0.06 eV at most). Cells of twice the size moved 15 solution energies by 0.05 eV on average (1.4% of their size, and 0.19 eV at most). VASP in our DFT code's place moved 9 solution energies by 0.01 eV on average (0.3% of their size, and 0.03 eV at most).", "host": {"name": "NbB₂", "structure": "AlB₂ type", "space_group": "P6/mmm (191)", "r²SCAN lattice constants, Å": [3.102, 3.102, 3.324], "r²SCAN bulk modulus, GPa": 297, "supercell": "192 sites, at least 12.41 Å from their images", "formation energy, eV per atom": {"r²SCAN": -0.75, "PBEsol": -0.79, "RPBE": -0.71, "optB86b-vdW": -0.74}, "r²SCAN mean Bader charges, e": {"Nb": 1.42, "B": -0.71}}, "sites": {"on the Nb site": {"solution energy, eV": {"against pure Nb": {"r²SCAN": 1.87, "PBEsol": 2.07, "RPBE": 1.83, "optB86b-vdW": 1.93}}, "agreement": "r²SCAN, PBEsol, RPBE and optB86b-vdW put it from 1.83 to 2.07 eV, a spread of 13% of r²SCAN's value.", "in r²SCAN": {"guest's nearest atoms' distances, Å": {"B": [2.07, 2.07, 2.07, 2.07, 2.07, 2.07]}, "guest's Bader charge, e": 0.29, "guest's Bader volume, Å³": 9.8, "guest's moment, μB": 0.0, "relaxation volume, Å³": -1.2, "those distances in the perfect crystal, Å": {"B": [2.44, 2.44, 2.44, 2.44, 2.44, 2.44, 2.44, 2.44, 2.44, 2.44, 2.44, 2.44], "Nb": [3.1, 3.1, 3.1, 3.1, 3.1, 3.1]}, "guest's distance from the site, Å": 0.67, "largest move of a host atom, Å": 0.07, "strain energy of the fixed cell, eV": 0.0, "atoms around the guest (x y z from it, Å)": "B -1.56 -0.90 -1.02; B -1.56 0.90 -1.01; B 1.56 -0.90 -1.01; B 1.56 0.90 -1.01; B 0.00 -1.80 -1.02; B 0.00 1.80 -1.02; Nb 0.00 0.00 -2.72; B 0.00 -1.76 2.30; B 0.00 1.76 2.30; B -1.52 -0.88 2.31; B -1.52 0.88 2.31; B 1.53 -0.88 2.31; B 1.53 0.88 2.31; Nb -1.55 -2.67 0.68; Nb -3.09 0.00 0.67; Nb 1.55 -2.67 0.68; Nb -1.55 2.68 0.68; Nb 1.55 2.68 0.68; Nb 3.09 0.00 0.67"}}, "on the B site": {"solution energy, eV": {"against pure B": {"r²SCAN": -0.1, "PBEsol": 0.03, "RPBE": 0.09, "optB86b-vdW": 0.04}}, "agreement": "r²SCAN, PBEsol, RPBE and optB86b-vdW put it from -0.10 to 0.09 eV, a spread of 190% of r²SCAN's value, and differ on its sign.", "in r²SCAN": {"guest's nearest atoms' distances, Å": {"B": [1.91, 1.91, 1.91]}, "guest's Bader charge, e": -0.85, "guest's Bader volume, Å³": 11.0, "guest's moment, μB": 0.0, "relaxation volume, Å³": 6.6, "those distances in the perfect crystal, Å": {"B": [1.79, 1.79, 1.79]}, "guest's distance from the site, Å": 0.0, "largest move of a host atom, Å": 0.12, "strain energy of the fixed cell, eV": 0.02, "atoms around the guest (x y z from it, Å)": "B 1.65 0.95 0.00; B -1.65 0.95 0.00; B 0.00 -1.91 0.00; Nb 0.00 1.84 -1.73; Nb 0.00 1.84 1.73; Nb 1.60 -0.92 1.72; Nb -1.60 -0.92 1.72; Nb 1.60 -0.92 -1.72; Nb -1.60 -0.92 -1.72; B 1.57 2.70 0.00; B -1.57 2.70 0.00; B -3.12 0.00 0.00; B 3.12 0.00 0.00; B -1.56 -2.71 0.00; B 1.56 -2.71 0.00; B 0.00 0.00 3.31; B 0.00 0.00 -3.31"}}, "added, as an interstitial": {"solution energy, eV": {"r²SCAN": 4.54, "PBEsol": 4.69, "RPBE": 4.53, "optB86b-vdW": 4.54}, "agreement": "r²SCAN, PBEsol, RPBE and optB86b-vdW put it from 4.53 to 4.69 eV, a spread of 4% of r²SCAN's value.", "in r²SCAN": {"form": "The guest is on a site of B, 0.08 Å from its centre. Empty or shared site: B (1.7 Å from the guest). An atom of B (2.0 Å from the guest) lies off the sites, 1.54 Å from an atom of B. An atom of B (2.0 Å from the guest) lies off the sites, 1.54 Å from an atom of B.", "guest's nearest atoms' distances, Å": {"B": [1.93, 1.93, 1.97, 1.97]}, "guest's moment, μB": 0.0, "relaxation volume, Å³": 16.4, "atoms around the guest (x y z from it, Å)": "B -1.64 -1.02 0.00; B 1.64 -1.02 0.00; B 0.00 1.81 -0.77; B 0.00 1.81 0.77; Nb 0.00 -1.90 1.73; Nb 0.00 -1.90 -1.73; Nb -1.64 0.81 1.83; Nb -1.64 0.81 -1.83; Nb 1.64 0.81 1.83; Nb 1.64 0.81 -1.83; B 1.44 2.58 0.00; B -1.44 2.58 0.00; B -3.11 -0.08 0.00; B 3.11 -0.08 0.00; B 1.56 -2.77 0.00; B -1.56 -2.77 0.00; B 0.00 -0.08 3.35; B 0.00 -0.08 -3.35; B -3.05 1.71 0.00; B 3.05 1.71 0.00", "strain energy of the fixed cell, eV": 0.14}}}, "notes_on_the_results": {"doubts": ["In r²SCAN this ideal crystal would gain by forming vacancies at any chemical potentials, so a real one probably differs from it, and nothing is given for an equilibrium."]}, "run_times": ["r²SCAN relaxation of the perfect supercell, in our DFT code (192 atoms): 84 s on 16 vCPUs (AMD EPYC).", "r²SCAN single points at the full cutoff, on the fine mesh with a search for lower electronic states, and on the coarse mesh, in our DFT code, 7 runs (192 to 193 atoms): 478 to 2,299 s each on 32 vCPUs (AMD EPYC, AMD EPYC 9755, Intel Xeon).", "single points in PBEsol, RPBE, optB86b-vdW, in our DFT code, 4 runs (192 to 193 atoms): 334 to 2,214 s each on 8 vCPUs (AMD EPYC, Intel Xeon).", "relaxations of a reference crystal or molecule in each functional, in our DFT code, 8 runs (1 to 36 atoms): 7 to 52 s each on 8 vCPUs (AMD EPYC).", "a search for single sites' forms with the learned potential PET-OMat-S 1.0, which only proposes structures, 2 runs (192 atoms): 120 to 204 s each on 4 vCPUs (AMD EPYC).", "r²SCAN relaxations of one site, in our DFT code, 2 runs (192 atoms): 363 to 913 s each on 8 vCPUs (AMD EPYC, Intel Xeon).", "a search for forms and paths with the learned potential PET-OMat-S 1.0, which only proposes structures (193 atoms): 1,736 s on 8 vCPUs (AMD EPYC).", "a stretch of the search for the lowest path, which is many r²SCAN relaxations and elastic bands, in our DFT code, 4 runs (193 atoms): 1,995 to 5,976 s each on 16 vCPUs (AMD EPYC, Intel Xeon).", "single points in HSE06, in our DFT code (193 atoms): 71 s on one H100."]}